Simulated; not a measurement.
{"series": "Local modes of B_Mg–Ga_Mg in rock-salt MgO, by charge", "what_changes": "the charge", "about": "These values are gathered from the members' own records, and the series may have further members that aren't given here. A pair of members is compared in the methods that have both. The methods disagree on it if two put it in opposite orders, each by more than any stated margin, and it's otherwise too close to tell if one is within that margin. Signs are counted likewise. A percentage is null where the mean size is within the margin. Agreement between methods doesn't show that they're right.", "quantities": [{"quantity": "the harmonic wavenumber of the highest local vibrational mode of the defect's light atoms and their neighbours, in cm⁻¹", "methods_and_checks": ["Plane-wave PAW DFT in VASP, by finite displacements, in cells of 64 to 224 sites. Each method relaxes the defect itself, on one fixed lattice. A mode counts as local only outside the host's phonon bands, so a defect with none may still vibrate faster than one whose mode lies in a gap between them. Another method's value is for the mode that is highest in r²SCAN, though it may not be that method's own highest. It's r²SCAN's value times their ratio, which may be from a smaller cell or fewer k-points. A small v is a vacancy. For modes of heavier atoms, r²SCAN passed a check against 45 measured lines in semiconductors, with none in an oxide. It found no mode for one. Its harmonic values of the rest were 2.0% off on average and 9% at worst, and its changes between defects in one host were 8% off, with the right sign in 269 of the 270 that were over 3%. HSE06 was about 2% off, and PBEsol and RPBE 3 to 4% too low."], "members": [{"member": "0", "note": "In r²SCAN it lies 78% above the host's phonon bands. The light atom with the largest share is B (66%), which is nearest to O at 1.38 Å and O at 1.38 Å.", "r²SCAN": 1249.0, "HSE06": 1281.0, "PBEsol": 1260.0, "RPBE": 1247.0}, {"member": "+2", "note": "In r²SCAN it lies 64% above the host's phonon bands. The light atom with the largest share is B (74%), which is nearest to O at 1.41 Å and O at 1.41 Å.", "r²SCAN": 1150.0, "HSE06": 1183.0, "PBEsol": 1139.0, "RPBE": 1127.0}], "agreement": {"margin": 10.0, "all methods": {"on_each_member's_sign": {"agree": 2, "disagree": 0}, "on_each_pair's_order": {"agree": 1, "disagree": 0}}, "HSE06 against r²SCAN": {"on_each_member's_sign": {"agree": 2, "disagree": 0}, "on_each_pair's_order": {"agree": 1, "disagree": 0}, "mean_difference": 32.5, "mean_absolute_difference_as_percent_of_the_mean_size": 2.7, "mean_absolute_difference_in_changes_between_members_as_percent_of_their_mean_size": 1.0}, "PBEsol against r²SCAN": {"on_each_member's_sign": {"agree": 2, "disagree": 0}, "on_each_pair's_order": {"agree": 1, "disagree": 0}, "mean_difference": 0.0, "mean_absolute_difference_as_percent_of_the_mean_size": 0.9, "mean_absolute_difference_in_changes_between_members_as_percent_of_their_mean_size": 22.2}, "RPBE against r²SCAN": {"on_each_member's_sign": {"agree": 2, "disagree": 0}, "on_each_pair's_order": {"agree": 1, "disagree": 0}, "mean_difference": -12.5, "mean_absolute_difference_as_percent_of_the_mean_size": 1.0, "mean_absolute_difference_in_changes_between_members_as_percent_of_their_mean_size": 21.2}}}]}